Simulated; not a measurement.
{"formula": "Fr3YF7", "space_group": "Cm", "property": "band gap", "method": {"name": "HSE06, without phonons or spin–orbit coupling, but for the values that name the coupling", "program": "dft", "known_error": "We have no test on such magnets, and in our tests on 44 magnetic insulators of 3d metals HSE06 missed the measured gap by 0.7 eV on average."}, "notes": ["That is with the moments along c, and is only an estimate, since a magnet's band edges may be other states in the two methods.", "Coordinates of k are in the reciprocal axes of the conventional cell.", "The remaining notes are on the crystal's structure and ground state.", "Nearly all the compounds of Fr from which the hull is built are copies of like elements' compounds, so a missing competing phase is likelier than usual.", "r²SCAN can choose the wrong magnetic order, or give one to a crystal that really has none."], "caution": "The crystal's structure or ground state is in some doubt; see the notes after the results.", "structure": {"cell": {"a": 10.014, "b": 10.358, "c": 6.847, "beta": 132.32}, "sites": [["Fr", "2a", 0, 0, 0], ["Fr", "4b", 0.028, 0.2619, 0.5275], ["Y", "2a", 0.4752, 0, -0.0258], ["F", "2a", 0.2118, 0, 0.5779], ["F", "2a", 0.3574, 0, 0.1485], ["F", "2a", 0.6405, 0, 0.8749], ["F", "4b", 0.2258, 0.4063, 0.387], ["F", "4b", 0.4412, 0.2101, 0.9162]], "relaxed_in": "r²SCAN", "starting_structure": "a guess, made by putting other elements into another crystal's structure, with its cell estimated from like compounds, by learned potentials and a fit to DFT's volumes"}, "values": {"band_gap_eV": 2.89, "gap_type": "direct", "valence_top_at": "zone-boundary point k = (0, 1, 0)", "conduction_bottom_at": "zone-boundary point k = (0, 1, 0)", "least_direct_gap_eV": 2.89, "band_gap_with_spin_orbit_eV": 2.82, "sizes_of_the_largest_moments_within_atomic_spheres_μB": {"F": 0.48}}, "ground_state": {"method": "r²SCAN", "program": "dft", "energy_above_hull_meV_per_atom": 19, "band_gap_eV": 1.19, "band_gap_with_spin_orbit_eV": 1.12, "magnetic_order": "ferromagnetic", "kind_of_order_is_decided_in_this_method": false}, "notes_on_the_results": {"notes": ["Both edges belong to the minority spin.", "The gap with spin–orbit coupling is HSE06's, less the 0.07 eV that the coupling takes from the gap in r²SCAN on this structure.", "The remaining notes are on the crystal's structure and ground state.", "The magnetic order is undecided, since the lowest states are too close to rank with confidence.", "The gap depends on the order: in r²SCAN and on the same k-points, another state, with opposed spins and no net moment, has a gap that is 0.06 eV wider."]}, "run_times": {"this_property": ["HSE06 single point with band energies (11 atoms, 3×3×3 k-mesh, bands at 6 k-points, spin-polarised): 27 s on 32 vCPUs (Intel Xeon)."]}}